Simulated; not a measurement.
{"film": "amorphous In–Ga–Zn oxide (In:Ga:Zn = 5:1:3)", "defect": "an added O₂ molecule", "series": "O₂ molecules in amorphous In–Ga–Zn oxide (In:Ga:Zn = 5:1:3), from site to site", "method": "Plane-wave PAW DFT in our DFT code, at the one k-point (¼, ¼, ¼) and at the film's own fixed lattice. r²SCAN found the structures, with the middle of a smooth cutoff at 330 eV in the searches and then at 540 eV. HSE06, DD-PBE0 and HISS are single points at those structures, at 510 eV. DD-PBE0 has 1/ε∞ = 0.255 of exact exchange, by the film's calculated ε∞, and HISS is a double range-separated hybrid. An even number of electrons was relaxed without spin, and then tested for a lower magnetic state in r²SCAN, but not in the hybrids. \"HSE06, relaxed\" is no single point, but has each structure converged again in HSE06. At each charge DFT relaxed starting structures about the site. Where a first round of those gave a form of the wanted sort, with an even number of electrons, a learned potential proposed more. The lowest form of that sort was taken, which needn't be the lowest in the cell. Where hops were searched, it then settled, step by step, into any lower minimum that it reaches with its charge kept, either over less than 0.2 eV or, if that minimum is no hop away, by a way no higher than its lowest hop. The film wasn't annealed about it. The two added O stay bonded: as a molecule at 0, a superoxide at −1 and a peroxide at −2. Unlike other even forms, the molecule was relaxed with spin, as a triplet, and has to keep at least 1.4 of its spin of 2 on its own atoms. Two separate added O may lie lower, and so may the charge −4, as two oxide ions. The first starts lay within about 3.5 Å of the chosen O, and were followed wherever they relaxed to. No dispersion correction was added, which would lower a molecule's energy in the film. Its turning and rattling are treated as harmonic vibrations, which is crude in a wide void. A hop moves the defect by over 1.5 Å, or changes which anions are bonded to each other. It keeps its charge all the way, and in r²SCAN has a barrier back of at least 0.15 eV. Ways on which the charge leaves for a band weren't aimed at, and don't count. A hop may only cross the void that it's in, and leaving that can take several times as much, so the lowest doesn't show how mobile it is. It starts beside its cell's widest void, so the barriers to leaving that are probably higher than those between narrower places. Only the triplet's moves to other voids were aimed at, and at most sites only to those in which the molecule has at least 1.6 of its spin. That shuts out narrow voids, and any where it shares its spin with the film's O. A way counts if it keeps 1.4 at every minimum, though it may have less at a saddle. Splitting, or bonding to the film's O as a singlet, may be easier. A hop's barrier is r²SCAN's highest saddle over the start, with no zero-point energy or correction for images. Where it has several, those within 0.1 eV of that one were tested too, and some lower ones, as where its prefactor is large. Its rate adds the waiting time over any of them that lengthens the wait by a quarter or more in some method. An untested one may still be the slowest. A rate is along that one way, and counts no time in any minimum but the start. A hop's end may fall further. A single hop may be undone, so these aren't the activation energies of diffusion. Climbing-image nudged elastic bands (NEBs) ran towards the likeliest neighbouring minima. A saddle was sought at each hump, and any that converged was relaxed down both sides, until saddles, or NEBs with no hump, joined the two ends, or a few rounds had run. The lowest hops found are given, with each sort of end in turn. Rates are from harmonic transition-state theory with quantum modes and no thermal expansion, times Skodje and Truhlar's tunnelling factor for a parabolic barrier. A prefactor is one saddle's rate divided by exp(−barrier/kT), so it includes the zero-point energy, which the barrier leaves out. Every method's rate has r²SCAN's prefactor, in which any other mode within 15 cm⁻¹ of zero counts as 15. The modes are the whole cell's, at the lower cutoff. Structures and charges are r²SCAN's. A way that was still unjoined after a few rounds of NEBs was dropped, unless those put it under every joined hop, in which case more were run. In, Ga and Zn count as bonded to O, F or N within 2.65, 2.35 and 2.5 Å, and to Cl within 0.35 more. Two anions are bonded within 2.1 Å, or 2.3 with Cl. A metal's count of O leaves out an added O₂. Its bond to O is broken or made if it passes that length by 0.15 Å on both sides.", "film's_making": "The film is modelled by 6 cubic, periodic and stoichiometric cells of 168 atoms, with no surface and no hydrogen of their own. A learned potential cooled each from a melt, at 10 K/ps from 1,900 to 700 K, at no pressure. 2 more of this film's cells were dropped for beginning to crystallise. r²SCAN relaxed the cells to zero pressure, though a cube keeps a shear stress of about 1 GPa, and aged them: it put a vacancy (neutral, and +2) or a proton at each O, or a hydride beside each metal atom, relaxed, undid that and relaxed again, and kept any form that was over 0.04 eV lower with no O–O or metal–metal bond. A wider search can still find lower ones. A sputtered or ALD film isn't made so, and its structure may differ.", "known_errors": "At 14 sites of seven such defects in two compositions, r²SCAN's search was repeated with about twice the starts and paths. Two, of F and Cl in an O's place, found lower starts and hadn't ended. Of the others' 14 lowest barriers, eight stayed within 0.05 eV, and six fell, by 3 to 23%, so a lower hop is often missed. Converged again in cells four times as large, in r²SCAN at the lower cutoff, 13 barriers moved by 0.06 eV (root mean square; 4% of their mean), and one of them by about 20%. Another, which moves 26 atoms, didn't converge there. At the same structures, 94 r²SCAN barriers, none of them O₂'s, differed in VASP by 0.05 eV (root mean square; 4% of their mean), and the oxide ion's by 9%. Against the RPA at the same structures, 131 barriers of F, Cl, N₂ and the oxide ion differed by 8% in r²SCAN, 4% in HSE06, 5% in DD-PBE0 and 14% in HISS (root mean squares, over their mean of 1.3 eV). These defects' prefactors weren't tested, and nor was the harmonic approximation.", "lab_check": "We know of no measured barrier or rate that is surely this defect's, so these values are unchecked.", "cell": {"atoms": "In40 Ga8 Zn24 O96", "side_Å": 12.96, "film's_density_g/cm³": 6.31}, "site": "cell 3, site 89, an O that was chosen beside its cell's widest void", "charges": [{"charge": "0", "start": {"it_is": "a triplet O₂ molecule", "bonds": ["O–O at 1.227 Å"], "its_anions": [{"atom": "O", "its_metals_(and_how_many_O_each_has)": "Zn at 2.47 Å (4 O), In at 2.64 Å (5 O)", "Bader_charge_e": -0.11, "spin": 0.83}, {"atom": "O", "its_metals_(and_how_many_O_each_has)": "Zn at 2.40 Å (4 O)", "Bader_charge_e": -0.18, "spin": 0.78}]}, "other_charges'_lowest_forms,_with_electrons_at_the_conduction_edge": {"−1": {"away_Å": 2.6, "over_this_start,_with_that_move_but_no_barrier_eV": {"r²SCAN": -0.78, "HSE06": -1.01, "DD-PBE0": -1.34, "HISS": -1.51, "HSE06, relaxed": -1.01}}, "−2": {"away_Å": 2.6, "over_this_start,_with_that_move_but_no_barrier_eV": {"r²SCAN": -0.93, "HSE06": -1.37, "DD-PBE0": -2.02, "HISS": -2.34, "HSE06, relaxed": -1.41}}}, "search": "12 relaxations at neighbouring places, 3 NEBs and 5 saddles, some of which may be the same", "hops": "None with a converged saddle, and its charge and spin kept all the way, was found within about 3.5 eV, which doesn't show that there is none.", "notes": ["In r²SCAN, HSE06, DD-PBE0, HISS and relaxed HSE06, another charge's lowest form lies under this one, so it may sooner change its charge in a film that has free electrons. Doing so in place may take more."]}], "note_on_the_runs": "A run of rough relaxations has up to four, with the time of all and the steps of the longest.", "run_times": ["rough r²SCAN relaxations of a search, in our DFT code, 3 runs (170 atoms): 1,157 to 1,217 s each on 8 vCPUs (AMD EPYC).", "rough r²SCAN bands, with their saddles and descents, in our DFT code, 3 runs (170 atoms): 264 to 17,318 s each on 8 vCPUs (AMD EPYC, Intel Xeon)."]}